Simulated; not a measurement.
{"property": "nucleation of a metal on a surface: a small cluster, flat against heaped", "metal": "In", "atoms": 2, "substrate": "bare tetragonal W₂N(001), of the β-Mo₂N type", "series": ["In clusters on bare tetragonal W₂N(001), of the β-Mo₂N type, by the number of atoms", "Clusters of 2 atoms on bare tetragonal W₂N(001), of the β-Mo₂N type, by the metal", "Clusters of 2 In atoms, by the substrate"], "slab": "The slab was cut from the bulk crystal, with 4 atomic layers. The lowest 2 are held at the bulk's places. Its cell has 96 atoms. This ordered crystal is a model of the cubic phase, whose N atoms are disordered. So a structure in which the slab's atoms have moved far can count some of that gain as binding.", "method": "Plane-wave PAW DFT, with a dipole correction, a 3×3 k-mesh and 0.15 eV of Gaussian smearing, from which the energies are extrapolated to none. PBEsol (cutoff 510 eV) chose the structures. r²SCAN+rVV10 (510 eV) and RPBE (510 eV) relaxed those again wherever they give a value, with no wider search. All are on r²SCAN+rVV10's lattice. In the DFT code each final energy had a search for lower electronic states with collinear spins, which doesn't try every magnetic order. There is no spin–orbit, zero-point or thermal term, and no vibrations were calculated. The free atom is in each method's lowest state, which needn't be the real atom's.", "search": "The learned potentials PET-MAD-S v1.6.0 and PET-OMat-S v1.0.0 (with D3) and a third one relaxed 350 random, grown and altered starts, and any that split or came within 4.3 Å of its periodic image was dropped. PBEsol at 450 eV on a 2×2 k-mesh shifted off Γ began to relax 7 of their low structures, and went on with 5, of which 1 had the full settings. A potential also chose some of the relaxations' steps, but every structure here ends on DFT's own forces (at most 0.06 eV/Å, or 0.08 in the other relaxed methods).", "definitions": "A cluster is heaped if an atom sits on top of others, or stands over 1.2 Å above one and clearly further from the slab, so an upright one counts. Any other is called flat, and can be tilted, puckered or even three-dimensional. Either may be a saddle. One under which a bond of the slab has parted counts apart, as reacted. Reactions, alloying and defects weren't searched for. But for their difference, the energies are of the lower of flat and heaped, and a positive binding is a gain.", "known_errors": "This method missed our own marks against measurements. In r²SCAN+rVV10, dimers' binding on metals had a median error of 47% (0.09 eV; always guessing the measured median gives 34%), too strong in 6 of 14, with the right sign in 10 of 11 changes over 0.1 eV. Lone atoms' binding, nearly all on metals, had a median error of 26% (0.53 eV; always guessing the measured median gives 15%), too strong in 21 of 26, with the right sign in 48 of 62 changes over 0.1 eV. Whether the flat cluster of six is the lower gave the observed wetting in 50 of 59 pairs, and wrongly said 'wets' in 9 and 'does not wet' in 0, while guessing that metals alone are wetted gets 50. No nitride, silica or passivated face was among these. A search of twice the effort from another seed, on 25 random pairs of this sort, ended over 0.1 eV lower for 8 of 129 structures and as much higher for 1 (by at most 1.2 eV, or 11% of that one's binding against free atoms). It found 6 forms that the first hadn't, and missed 3. With a denser mesh (and a metal one layer thicker) or a wider sheet, the binding per atom of 12 clusters of four against free atoms moved by at most 0.09 eV (2%). Heaped less flat moved by at most 0.11 eV (10% of its mean size), but for one case whose new search missed the lowest heap, by 2.0 eV.", "doubts": ["Some of these results are doubtful; see the notes after them."], "energies_eV": {"binding per atom, against lone adatoms": {"PBEsol": -0.17, "r²SCAN+rVV10": -0.11, "RPBE": -0.11}, "binding of the last atom, against a lone adatom": {"PBEsol": -0.33, "r²SCAN+rVV10": -0.22, "RPBE": -0.21}, "binding per atom, against free atoms": {"PBEsol": 3.34, "r²SCAN+rVV10": 3.4, "RPBE": 2.4}}, "agreement_on_the_sign": {"binding per atom, against lone adatoms": "all 3 methods agree"}, "forms_not_found": {"heaped": "Of the heaped structures that PBEsol followed, 1 fell apart."}, "structures_in_PBEsol": {"surface_cell_ang": [[12.1, 0.0], [0.0, 12.1]], "flat": {"shape": "a line", "raised_atoms": 0, "distances_between_neighbours_ang": [3.15], "each_atom's_nearest_in_the_slab_ang": ["N 2.33", "W 2.85, W 2.88, W 2.93, W 2.93"], "heights_over_the_clean_slab's_highest_atom_but_H_ang": [1.99, 1.68], "largest_move_of_a_slab_atom_but_H_ang": 0.33, "bader_charge_e": 0.1, "atoms'_Hirshfeld_moments_muB": [0.0, 0.0], "moment_of_the_cell_muB": 0.0, "work_function_eV": 4.05, "binding_within_the_cluster_lifted_off_and_frozen_eV": 1.49, "binding_of_that_frozen_cluster_to_the_slab_eV": 5.19, "distance_to_its_periodic_image_ang": 9.0, "atoms_from_its_middle_ang": ["In 1.57 -0.01 0.16", "In -1.57 0.01 -0.16"], "nearest_slab_atoms_ang": ["N 1.41 -0.01 -2.17", "W -3.09 1.48 -2.07", "W -0.15 -1.63 -2.06", "W -0.09 1.51 -2.20", "W -3.11 -1.50 -2.15", "W 3.00 1.57 -2.06", "W 2.92 -1.52 -2.18"]}}, "lone_adatom": {"binding_against_the_free_atom_eV": {"PBEsol": 3.51, "r²SCAN+rVV10": 3.51, "RPBE": 2.5}, "in_PBEsol": {"each_atom's_nearest_in_the_slab_ang": ["W 2.86, W 2.86, W 2.90, W 2.90"], "heights_over_the_clean_slab's_highest_atom_but_H_ang": [1.65], "largest_move_of_a_slab_atom_but_H_ang": 0.08, "bader_charge_e": -0.03, "atoms'_Hirshfeld_moments_muB": [0.0], "moment_of_the_cell_muB": 0.0, "work_function_eV": 4.13}}, "free_atom's_unpaired_electrons": {"PBEsol": 1.0, "r²SCAN+rVV10": 1.0, "RPBE": 1.0}, "clean_slab_in_PBEsol": {"work_function_eV": 4.0}, "notes_on_the_results": {"doubts": ["The clean slab is magnetic in r²SCAN+rVV10, which may be an artefact, and the energies there include whatever of that magnetism the metal quenches."]}, "run_times": ["relaxations with a learned potential, and not DFT, 4 runs (97 to 98 atoms): 1 to 10 s each on one shared H100.", "search for a cluster's structures on the learned potential PET-MAD-S v1.6.0, 2 runs (97 to 98 atoms): 167 to 598 s each on 8 vCPUs (AMD EPYC, Intel Xeon).", "search for a cluster's structures on the learned potential PET-OMat-S v1.0.0, 2 runs (97 to 98 atoms): 104 to 300 s each on 8 vCPUs (Intel Xeon).", "PBEsol points of a first look at a cluster, in the DFT code, 3 runs (97 to 98 atoms): 78 to 116 s each on 8 vCPUs (AMD EPYC, AMD EPYC 9755).", "PBEsol points of a first look at a cluster (first steps chosen on PET-MAD-S v1.6.0, corrected to them), in the DFT code, 3 runs (97 to 98 atoms): 109 to 198 s each on 8 vCPUs (AMD EPYC, Intel Xeon).", "PBEsol points of a first look at a cluster (first steps chosen on PET-OMat-S v1.0.0, corrected to them), in the DFT code, 9 runs (97 to 98 atoms): 101 to 159 s each on 8 vCPUs (AMD EPYC, AMD EPYC 9755, Intel Xeon).", "PBEsol points that relax a cluster (first steps chosen on PET-OMat-S v1.0.0, corrected to them), in the DFT code, 5 runs (98 atoms): 115 to 391 s each on 8 vCPUs (AMD EPYC, AMD EPYC 9755).", "PBEsol points that relax a cluster, with the search for lower states (first steps chosen on PET-OMat-S v1.0.0, corrected to them), in the DFT code, 2 runs (97 to 98 atoms): 552 to 617 s each on 32 vCPUs (AMD EPYC 9755, Intel Xeon).", "r²SCAN+rVV10 points that relax a cluster, with the search for lower states (first steps chosen on PET-OMat-S v1.0.0, corrected to them), in the DFT code, 2 runs (97 to 98 atoms): 1,377 to 1,442 s each on 32 vCPUs (AMD EPYC).", "RPBE points that relax a cluster, with the search for lower states (first steps chosen on PET-OMat-S v1.0.0, corrected to them), in the DFT code, 2 runs (97 to 98 atoms): 495 to 731 s each on 32 vCPUs (Intel Xeon).", "PBEsol single points of a cluster lifted off its slab, with the search for lower states, in the DFT code (2 atoms): 29 s on 8 vCPUs (AMD EPYC 9755).", "r²SCAN+rVV10 relaxation of a clean slab (96 atoms): 3,989 s on 16 vCPUs (AMD EPYC).", "PBEsol relaxation of a clean slab, 2 runs (96 atoms): 215 to 788 s each on 16 vCPUs (AMD EPYC).", "test of whether clusters break a slab's bonds, on the learned potential PET-MAD-S v1.6.0 (100 atoms): 151 s on 4 vCPUs (AMD EPYC).", "test of whether clusters break a slab's bonds, on the learned potential PET-OMat-S v1.0.0 (100 atoms): 63 s on 4 vCPUs (Intel Xeon).", "drawing of a cluster's random starts, 14 runs (97 to 102 atoms): 2 to 6 s each on 4 vCPUs (AMD EPYC, Intel Xeon).", "PBEsol points that relax a cluster (first steps chosen on PET-MAD-S v1.6.0, corrected to them), in the DFT code (97 atoms): 61 s on 8 vCPUs (Intel Xeon).", "RPBE relaxation of a clean slab, 2 runs (96 atoms): 201 to 962 s each on 16 vCPUs (AMD EPYC).", "PBEsol single point of a clean slab, with the search for lower states, in the DFT code (96 atoms): 452 s on 16 vCPUs (AMD EPYC).", "PBEsol states of a free atom in the DFT code (1 atoms): 118 s on 8 vCPUs (AMD EPYC).", "single point of the clean slab, with no result as it ran out of memory: 1,421 s on 16 vCPUs (AMD EPYC).", "r²SCAN+rVV10 single point of a clean slab, with the search for lower states, in the DFT code (96 atoms): 1,662 s on 32 vCPUs (AMD EPYC).", "r²SCAN+rVV10 states of a free atom in the DFT code (1 atoms): 201 s on 8 vCPUs (AMD EPYC).", "RPBE single point of a clean slab, with the search for lower states, in the DFT code (96 atoms): 807 s on 16 vCPUs (AMD EPYC).", "RPBE states of a free atom in the DFT code (1 atoms): 85 s on 8 vCPUs (Intel Xeon)."]}